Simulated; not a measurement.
{"formula": "FrSF5", "space_group": "Pnma", "property": "Bader charges", "method": {"name": "r²SCAN, with Bader's analysis of the density", "program": "our DFT code", "known_error": "In our tests on over 100 crystals, our DFT code's and VASP's mean charges of an element differed by 0.01 e in the median, and by about 0.3 e at most, in perchlorates, where our DFT code's match a calculation with all the electrons."}, "notes": ["A Bader charge is not an oxidation state: in a salt it's usually smaller, and in an alloy it also counts how the atoms share the space.", "Our own script averages the atoms' charges, and gives any maximum of the density on a bond between two like atoms of a non-metal or metalloid to those atoms.", "The values leave out spin–orbit coupling.", "The remaining notes are on the crystal's structure and ground state.", "Nearly all the compounds of Fr from which the hull is built are copies of like elements' compounds, so a missing competing phase is likelier than usual.", "The gap of a halide in r²SCAN is typically 25 to 35% too narrow, by our tests."], "values": {"mean_charges_e": {"Fr": 0.97, "S": 2.38, "F": -0.67}, "mean_basin_volumes_Å3": {"Fr": 41.0, "S": 11.1, "F": 15.8}}, "structure": {"cell": {"a": 10.106, "b": 6.677, "c": 8.247}, "sites": [["Fr", "4c", 0.1591, 0.25, 0.1513], ["S", "4c", 0.0956, 0.25, 0.6495], ["F", "4c", 0.2484, 0.25, 0.7028], ["F", "8d", 0.079, 0.0617, 0.8], ["F", "8d", 0.1421, 0.0683, 0.5108]], "relaxed_in": "r²SCAN", "starting_structure": "a guess, made by putting other elements into another crystal's structure, with its cell estimated from like compounds, by learned potentials and a fit to DFT's volumes"}, "ground_state": {"method": "r²SCAN", "program": "our DFT code", "energy_above_hull_meV_per_atom": 0, "magnetic_order": "none"}, "notes_on_the_results": {"notes": ["The basins leave out 6% of the cell, where the density is under 0.001 electrons per bohr³."]}, "run_times": {"this_property": ["Our DFT code, r²SCAN single point with Bader charges (28 atoms, 72 k-points): 40 s on 16 vCPUs (Intel Xeon)."]}}